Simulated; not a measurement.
{"formula": "YMg5Ir", "space_group": "Cmcm", "property": "plasma frequency and Fermi velocity", "method": {"name": "r²SCAN", "program": "The DFT code and BoltzTraP2 26.3.1", "known_error": "In our tests on 28 metals, its plasma frequencies missed the measured ones by 13% in the median and were mostly too high, most of all in the magnets Fe and FeSn, at 1.7 and 2.6 times the measured."}, "notes": ["BoltzTraP2 interpolated the bands from 885 irreducible k-points. The sums over the Fermi surface are at 300 K, without spin–orbit coupling. The plasma frequency is Drude's, unscreened. All electrons are taken to have one mean free path λ, which isn't calculated. Correlations that make electrons heavier are left out."], "values": {"plasma_frequency_eV": 3.9, "rms_fermi_velocity_1e5_m_per_s": 5.92, "resistivity_times_mean_free_path_1e-16_ohm_m2": 20.7, "lowest_plasma_frequency_eV": 3.02, "highest_plasma_frequency_eV": 5.17, "resistivity_times_mean_free_path_along_best_axis_1e-16_ohm_m2": 12.9, "resistivity_times_mean_free_path_along_worst_axis_1e-16_ohm_m2": 31.1}, "structure": {"cell": {"a": 4.268, "b": 10.018, "c": 14.235}, "sites": [["Y", "4c", 0, 0.112, 0.25], ["Mg", "4a", 0, 0, 0], ["Mg", "8f", 0, 0.2963, 0.5755], ["Mg", "8f", 0, 0.3967, 0.1439], ["Ir", "4c", 0, 0.813, 0.25]], "relaxed_in": "r²SCAN", "starting_structure": "a guess, made by putting other elements into another crystal's structure, and relaxing or resizing it with learned potentials"}, "ground_state": {"method": "r²SCAN", "program": "dft", "energy_above_hull_meV_per_atom": 3, "magnetic_order": "none"}, "notes_on_the_results": {"notes": ["The plasma frequency is 5.17 eV along a, 3.15 along c and 3.02 along b, with a root mean square of 3.90. On their own k-mesh, these sums have 0.36 states per eV and atom at the Fermi level.", "The resistivity times λ is 12.9 × 10⁻¹⁶ Ω m² along a, 28.4 along c and 31.1 along b, with a harmonic mean of 20.7."]}, "run_times": {"this_property": ["r²SCAN single point with band energies, 7 runs (14 atoms, 160 k-points): from 9 s (bands at 60 k-points) to 34 s (bands at 885 k-points) on 16 vCPUs (AMD EPYC), summing to 2.6 min.", "BoltzTraP2, band interpolation and Boltzmann transport, 4 runs (14 atoms, 10 bands): from 4 s (60 irreducible k-points) to 8 s (885 irreducible k-points) on 4 vCPUs (AMD EPYC), summing to 23 s.", "Together these used 43 vCPU-minutes."]}}